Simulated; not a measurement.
{"title": "Electromigration barriers: the Al antisite with a vacancy in Al3Hf", "crystal": {"formula": "Al3Hf", "structure": "D022", "space group": "I4/mmm (139)", "r²SCAN conventional cell's edges in Å, and its angles": [3.922, 3.922, 8.856, 90.0, 90.0, 90.0]}, "method": "Plane-wave PAW DFT in our DFT code, in a periodic cell of 108 sites, at the perfect crystal's lattice at 0 K, with no spin–orbit coupling or zero-point energy. The learned potential PET-MAD proposed the starting structures, and gives none of the values. Structures and vibrations are r²SCAN's, without spin, with 0.25 eV of Gaussian smearing and k-points about 0.24 Å⁻¹ apart. Energies are single points on an interpolated mesh that is three times as fine, extrapolated from 0.15 eV of smearing to none, each with a search for lower electronic and magnetic states at 0.38 Å⁻¹. PBEsol and RPBE take those structures, scaled to their own volumes of the crystal. The smooth cutoff's middle is 360 eV in r²SCAN and 360 eV in the others. Each energy is corrected to zero pressure, by r²SCAN's stress and bulk modulus. The vibrations of the saddle of hop 23 were run separately, in 10 minutes on an H100, and aren't among its listed runs.", "lab_check": "This method missed its lab check. The main method differed from the measured values of 12 energies of vacancies' formation and migration by 12% on average; 5 elements' activation energies of self-diffusion by 3% on average; 5 elements' diffusion coefficients at high temperatures by a factor of 6.9 on average (all too low); 7 tracers' activation energies in compounds by 27% on average (5 too high); and 4 tracers' diffusion coefficients in compounds by a factor of 110 on average (all too low). Those are in Al, Co, Cu, Mo, MoSi2, Ni2Si, Ni3Al, NiAl, TiAl and W, and we found no firm value for Ru, Rh or Ir. Only the compounds' tracers were outside our limits. Compounds were taken as exactly stoichiometric, though a slight excess of one element can move their energies by more than these misses.", "our_tests": "In r²SCAN, in five or six crystals of high symmetry, cells of over twice the size moved 24 single defects' formation energies by 2% on average (0.13 eV at most), and 10 vacancies' barriers by 2% (0.08 eV). One of those cells' 9 searches for an interstitial missed its lowest form, by 0.2 eV. Denser k-points moved such energies by under 1% on average, and prefactors by up to threefold. A second search, on another potential, repeated 20 of 20 defects' barriers, and VASP's single points differed on 13 by under 1% on average (0.04 eV at most). A search can still miss a lower form or route. ", "about": "As this defect travels it carries 1 Al atom with it and 2 Hf atoms the other way. A migration barrier is the highest saddle of the lowest route found on which the defect advances without end, over the lowest form that has the same atoms, which needn't lie on that route. How much it carries depends on its number too, so the activation energy adds its formation energy, with atoms taken from or given to the bulk. That is an effective energy at 300 °C, with the chemical potentials that the bulk's single defects set at the exact composition. Rates are from classical harmonic transition-state theory, with the forms in equilibrium with each other, and are poor for barriers under about 0.15 eV. All methods use r²SCAN's vibrations of all the free atoms, in which any mode under 1.0 THz counts as that, but for a saddle's unstable one. Diffusion is that of a walk on the listed hops. A hop with no prefactor of its own takes that of r²SCAN's limiting one, and a form with no vibrations of its own takes the entropy of r²SCAN's lowest. The walk's count of parallel paths can be threefold off. The temperatures stand for a working chip, an accelerated test and the hottest step in making its wiring, at zero pressure. The current's force isn't calculated here. Lengths are in Å, volumes in Å³, charges in e and moments in μB. Bader charges are rough, and are left out where the program found their basins unstable. In r²SCAN the Al antisite with a vacancy rests at 0 K as 2 × Hf vacancy and Al interstitial, which is 0.32 eV lower, and its barrier counts from there.", "search": {"about": "The potential tried hops of near atoms of either element into an empty site, and of two in a chain where one alone fell back. The defect had to stay within about 5 Å across, with at most three further misplaced atoms or empty sites. It sought no saddle over 7 eV. r²SCAN screened the likely hops by single points, and refined the lowest routes by climbing-image elastic bands.", "on the potential": {"forms": 89, "elastic bands": 489}, "in r²SCAN": {"single points": 67, "relaxations": 21, "elastic bands": 24}}, "effective formation energy of its lowest form, eV": {"r²SCAN": 4.19, "PBEsol": 3.58, "RPBE": 3.46, "spread": "0.74 eV, or 20% of their mean size"}, "binding energy of form 1 against its parts far apart (2 × Hf vacancy and Al interstitial), in eV, positive if bound": {"r²SCAN": 1.15, "PBEsol": 1.4, "RPBE": 1.16}, "supercell": [[-11.7659, 0.0, 0.0], [0.0, 11.7659, 0.0], [5.883, -5.883, -13.2842]], "perfect crystal, in r²SCAN": {"Al": {"mean Bader charge": -0.24, "mean Bader volume": 17.03}, "Hf": {"mean Bader charge": 0.74, "mean Bader volume": 17.1}}, "forms, with energies over each method's lowest": [{"form": 1, "energy, eV": {"r²SCAN": 0.0, "PBEsol": 0.0, "RPBE": 0.0}, "in r²SCAN": {"parts": [{"part": "Hf vacancy", "neighbours": {"Al": "1 at 1.47, 1 at 2.57, 2 at 2.59, 4 at 3.00, 4 at 3.05, 1 at 4.08"}, "neighbours in the perfect cell": {"Al": "4 at 2.77, 8 at 2.96"}, "neighbours' mean Bader charges": {"Al": -0.22}}, {"part": "Hf vacancy", "neighbours": {"Al": "1 at 1.47, 1 at 2.57, 2 at 2.59, 4 at 3.00, 4 at 3.05, 1 at 4.08"}, "neighbours in the perfect cell": {"Al": "4 at 2.77, 8 at 2.96"}, "neighbours' mean Bader charges": {"Al": -0.22}}, {"part": "Al interstitial", "neighbours": {"Al": "1 at 2.61, 4 at 2.70, 2 at 2.99", "Hf": "2 at 2.99"}, "Bader charge": -0.12, "Bader volume": 18.6}], "dumbbell": "Al and Al share Al's site, 2.61 Å apart along about ⟨1-10⟩.", "the parts' distances from each other": [5.55, 4.08, 1.47], "other atoms far off any site, with that distance": [["Al", 1.31]], "structure": {"elements, in order": "Al82Hf25", "positions": [[-3.9189, 7.841, -4.4302], [-1.9085, 7.8324, -6.6345], [-3.9074, -1.9226, -6.5576], [0.0081, 7.8457, -4.4517], [1.9621, 7.8478, -6.6461], [0.0002, -1.9607, -6.6508], [-7.852, 7.836, -4.3944], [-5.9216, 7.8293, -6.5576], [-6.8075, -1.0361, -8.8561], [-5.8831, 9.8048, 0.0059], [-3.9133, 9.8041, -2.2049], [-5.8834, 0.0083, -2.205], [-3.9142, 0.0077, -4.3948], [-1.9624, -0.0037, -6.6462], [-3.9258, 1.9599, -6.6462], [-1.9593, 9.8128, 0.0244], [0.0001, 9.8049, -2.2141], [-1.9595, -0.0018, -2.2142], [-0.0078, -0.0015, -4.4528], [1.9092, 0.012, -6.6351], [-0.0078, 1.9666, -6.657], [-9.8066, 9.7972, 0.0235], [-7.8526, 9.8053, -2.205], [-9.8051, -0.0002, -2.2142], [-7.8467, 0.003, -4.4299], [-5.8449, 0.0146, -6.5577], [-7.8556, 2.0132, -6.6351], [-2.104, 6.0265, -8.8566], [0.0076, 5.8776, -11.0553], [-1.9086, -3.9336, -11.0778], [-5.8749, 1.9627, 0.0236], [-3.9236, 1.9623, -2.214], [-5.8828, 3.922, -2.214], [-3.9236, 3.9143, -4.452], [-1.9557, 3.9145, -6.657], [-3.91, 5.8312, -6.6346], [1.9834, 5.9055, -8.856], [3.9255, 5.8844, -11.0663], [1.9619, -3.9183, -11.0663], [-1.9691, 1.953, -0.0338], [0.0005, 1.9521, -2.2233], [-1.9696, 3.9223, -2.2231], [0.0, 3.9218, -4.4338], [1.9554, 3.9296, -6.657], [0.0076, 5.8777, -6.657], [-5.7336, 5.998, -8.8559], [-3.9101, 5.8311, -11.0779], [-5.9216, -3.9366, -11.1548], [-9.802, 1.9582, 0.002], [-7.8435, 1.9612, -2.2141], [-9.7963, 3.9212, -2.2232], [-7.8422, 3.9298, -4.4525], [-5.8828, 3.9224, -6.6508], [-7.8404, 5.8844, -6.6461], [-2.076, -2.1102, -8.856], [-0.0002, -1.9608, -11.0616], [-1.9625, -0.0037, -11.0661], [-5.8908, 5.8814, 0.0245], [-3.9221, 5.8828, -2.214], [-5.8824, 7.8351, -2.2049], [2.0755, -1.8117, -8.8566], [3.9072, -1.9992, -11.1547], [1.909, 0.0121, -11.0774], [-1.9639, 5.8861, 0.0017], [-0.0004, 5.8913, -2.223], [-1.9606, 7.8442, -2.214], [-7.8587, -1.9992, -6.5577], [-3.9074, -1.9228, -11.1547], [-5.845, 0.0145, -11.1547], [-9.7972, 5.8906, -0.0328], [-7.8425, 5.8812, -2.214], [-9.8065, 7.8452, -2.214], [-1.9836, 1.9386, -8.8562], [-0.0078, 1.9665, -11.0552], [-1.9557, 3.9144, -11.0554], [2.1043, 1.8181, -8.8558], [3.9103, 2.0131, -11.0773], [1.9554, 3.9296, -11.0552], [-6.0318, 1.847, -8.8566], [-3.9259, 1.9601, -11.0662], [-5.8828, 3.9224, -11.0616], [-4.9587, -2.8852, -8.8562], [0.0362, -3.8951, -8.8562], [3.9828, -3.8608, -8.8562], [-3.9832, -0.0608, -8.8561], [-1.9633, -1.973, -4.4322], [-0.0362, -0.0263, -8.8562], [1.9636, -1.9488, -4.4325], [5.8829, -1.9612, -4.4242], [-7.8461, 0.0022, 0.0143], [-5.8949, 1.9586, -4.4324], [-3.9483, 3.8865, -8.8562], [-3.9242, -0.0024, -0.0058], [-1.959, 1.9631, -4.4223], [-0.0002, 3.9223, -8.8561], [0.0119, 0.0024, 0.004], [1.9634, 1.9588, -4.4428], [3.9487, 3.9586, -8.8561], [-7.8463, 3.91, 0.0041], [-5.871, 5.8854, -4.4321], [-3.9195, 3.9342, 0.0043], [-1.9629, 5.8851, -4.4425], [-0.0003, 3.922, -0.0039], [1.9588, 5.8807, -4.4223], [-7.842, 7.846, -0.0058], [-3.9197, 7.8417, 0.0147], [-0.0119, 7.8415, 0.0043]]}}}, {"form": 2, "energy, eV": {"r²SCAN": 0.32, "PBEsol": 0.31, "RPBE": 0.31}, "in r²SCAN": {"parts": ["Hf vacancy", "Al on Hf's site"], "the parts' distances from each other, from an antisite's lattice site": [5.22]}}, {"form": 3, "energy, eV": {"r²SCAN": 0.38, "PBEsol": 0.38, "RPBE": 0.4}, "in r²SCAN": {"parts": ["Hf vacancy", "Al on Hf's site"], "the parts' distances from each other, from an antisite's lattice site": [3.92]}}, {"form": 4, "energy, eV": {"r²SCAN": 1.91, "PBEsol": 1.8, "RPBE": 1.74}, "in r²SCAN": {"parts": ["Hf vacancy", "Al on Hf's site", "Al on Hf's site", {"part": "Hf on Al's site", "site's multiplicity and symmetry": "2, 4/mmm"}], "the parts' distances from each other, from an antisite's lattice site": [3.92, 5.22, 2.77, 5.22, 2.77, 4.43]}}, {"form": 5, "energy, eV": {"r²SCAN": 1.96, "PBEsol": 1.86, "RPBE": 1.84}, "in r²SCAN": {"parts": [{"part": "Al vacancy", "site's multiplicity and symmetry": "4, -4m2"}, "Al on Hf's site", "Al on Hf's site"], "the parts' distances from each other, from an antisite's lattice site": [2.96, 2.96, 3.92]}}, {"form": 6, "energy, eV": {"r²SCAN": 2.3, "PBEsol": 2.16, "RPBE": 2.13}, "in r²SCAN": {"parts": [{"part": "Al vacancy", "site's multiplicity and symmetry": "4, -4m2"}, "Al on Hf's site", "Al on Hf's site"], "the parts' distances from each other, from an antisite's lattice site": [2.96, 2.96, 5.22]}}, {"form": 7, "energy, eV": {"r²SCAN": 2.42, "PBEsol": 2.29, "RPBE": 2.24}, "in r²SCAN": {"parts": [{"part": "Al vacancy", "site's multiplicity and symmetry": "4, -4m2"}, "Al on Hf's site", "Al on Hf's site"], "the parts' distances from each other, from an antisite's lattice site": [2.96, 4.91, 5.55]}}, {"form": 8, "energy, eV": {"r²SCAN": 2.46, "PBEsol": 2.34, "RPBE": 2.28}, "in r²SCAN": {"parts": [{"part": "Al vacancy", "site's multiplicity and symmetry": "4, -4m2"}, "Al on Hf's site", "Al on Hf's site"], "the parts' distances from each other, from an antisite's lattice site": [2.96, 4.91, 3.92]}}, {"form": 9, "energy, eV": {"r²SCAN": 2.62, "PBEsol": 2.48, "RPBE": 2.41}, "in r²SCAN": {"parts": [{"part": "Al vacancy", "site's multiplicity and symmetry": "4, -4m2"}, "Al on Hf's site", "Al on Hf's site"], "the parts' distances from each other, from an antisite's lattice site": [2.96, 4.91, 5.22]}}, {"form": 10, "energy, eV": {"r²SCAN": 2.74, "PBEsol": 2.56, "RPBE": 2.48}, "in r²SCAN": {"parts": ["Hf vacancy", "Al on Hf's site", "Al on Hf's site", {"part": "Hf on Al's site", "site's multiplicity and symmetry": "4, -4m2"}], "the parts' distances from each other, from an antisite's lattice site": [3.92, 5.55, 4.91, 3.92, 2.96, 2.96], "other atoms far off any site, with that distance": [["Al", 0.71]]}}, {"form": 11, "energy, eV": {"r²SCAN": 2.98, "PBEsol": 2.84, "RPBE": 2.71}, "in r²SCAN": {"parts": ["Hf vacancy", "Al on Hf's site", "Al on Hf's site", {"part": "Hf on Al's site", "site's multiplicity and symmetry": "4, -4m2"}], "the parts' distances from each other, from an antisite's lattice site": [5.22, 5.22, 2.96, 3.92, 2.96, 2.96]}}, {"form": 12, "energy, eV": {"r²SCAN": 3.12, "PBEsol": 2.91, "RPBE": 2.8}, "in r²SCAN": {"parts": ["Hf vacancy", "Al on Hf's site", "Al on Hf's site", {"part": "Hf on Al's site", "site's multiplicity and symmetry": "4, -4m2"}], "the parts' distances from each other, from an antisite's lattice site": [3.92, 5.22, 4.91, 5.22, 2.96, 2.96]}}, {"form": 13, "energy, eV": {"r²SCAN": 3.28, "PBEsol": 3.11, "RPBE": 2.96}, "in r²SCAN": {"parts": ["Hf vacancy", "Al on Hf's site", "Al on Hf's site", {"part": "Hf on Al's site", "site's multiplicity and symmetry": "4, -4m2"}], "the parts' distances from each other, from an antisite's lattice site": [5.22, 5.22, 2.96, 3.92, 2.96, 4.91]}}, {"form": 14, "energy, eV": {"r²SCAN": 3.3, "PBEsol": 3.12, "RPBE": 3.01}, "in r²SCAN": {"parts": ["Hf vacancy", "Al on Hf's site", "Al on Hf's site", {"part": "Hf on Al's site", "site's multiplicity and symmetry": "4, -4m2"}], "the parts' distances from each other, from an antisite's lattice site": [3.92, 5.55, 2.96, 3.92, 2.96, 4.91]}}, {"form": 15, "energy, eV": {"r²SCAN": 3.32, "PBEsol": 3.12, "RPBE": 3.03}, "in r²SCAN": {"parts": ["Hf vacancy", "Al on Hf's site", "Al on Hf's site", {"part": "Hf on Al's site", "site's multiplicity and symmetry": "4, -4m2"}], "the parts' distances from each other, from an antisite's lattice site": [3.92, 3.92, 2.96, 5.55, 2.96, 4.91]}}, {"form": 16, "energy, eV": {"r²SCAN": 3.35, "PBEsol": 3.17, "RPBE": 3.12}, "in r²SCAN": {"parts": [{"part": "Al vacancy", "site's multiplicity and symmetry": "4, -4m2"}, "Al on Hf's site", "Al on Hf's site", "Al on Hf's site", {"part": "Hf on Al's site", "site's multiplicity and symmetry": "2, 4/mmm"}], "the parts' distances from each other, from an antisite's lattice site": [2.96, 2.96, 2.96, 2.96, 3.92, 5.22, 2.77, 5.22, 2.77, 4.43]}}, {"form": 17, "energy, eV": {"r²SCAN": 3.46, "PBEsol": 3.27, "RPBE": 3.13}, "in r²SCAN": {"parts": ["Hf vacancy", "Al on Hf's site", "Al on Hf's site", {"part": "Hf on Al's site", "site's multiplicity and symmetry": "4, -4m2"}], "the parts' distances from each other, from an antisite's lattice site": [5.22, 3.92, 2.96, 5.22, 2.96, 4.91]}}, {"form": 18, "energy, eV": {"r²SCAN": 3.95, "PBEsol": 3.74, "RPBE": 3.62}, "in r²SCAN": {"parts": [{"part": "Al vacancy", "site's multiplicity and symmetry": "4, -4m2"}, "Al on Hf's site", "Al on Hf's site", "Al on Hf's site", {"part": "Hf on Al's site", "site's multiplicity and symmetry": "4, -4m2"}], "the parts' distances from each other, from an antisite's lattice site": [2.96, 2.96, 2.96, 2.77, 5.22, 3.92, 4.91, 5.22, 2.96, 2.96], "other atoms far off any site, with that distance": [["Hf", 0.66]]}}, {"form": 19, "energy, eV": {"r²SCAN": 3.99, "PBEsol": 3.79, "RPBE": 3.66}, "in r²SCAN": {"parts": [{"part": "Al vacancy", "site's multiplicity and symmetry": "4, -4m2"}, "Al on Hf's site", "Al on Hf's site", "Al on Hf's site", {"part": "Hf on Al's site", "site's multiplicity and symmetry": "4, -4m2"}], "the parts' distances from each other, from an antisite's lattice site": [4.91, 2.96, 2.96, 2.77, 5.22, 3.92, 2.96, 5.22, 2.96, 2.96], "other atoms far off any site, with that distance": [["Hf", 0.85]]}}], "hops, with energies likewise": [{"hop": 1, "from form": 4, "to form": 4, "moves": ["Al goes 2.12 Å, from Al's site to Hf's site", "Al goes 2.12 Å, from Hf's site to Al's site"], "saddle, eV": {"r²SCAN": 2.27, "PBEsol": 2.06, "RPBE": 1.96}}, {"hop": 2, "from form": 3, "to form": 5, "moves": ["Al goes 2.99 Å along about ⟨20-1⟩, from Al's site to Hf's site"], "saddle, eV": {"r²SCAN": 2.48, "PBEsol": 2.26, "RPBE": 2.18}}, {"hop": 3, "from form": 2, "to form": 6, "moves": ["Al goes 2.98 Å along about ⟨20-1⟩, from Al's site to Hf's site"], "saddle, eV": {"r²SCAN": 2.59, "PBEsol": 2.39, "RPBE": 2.32}}, {"hop": 4, "from form": 8, "to form": 3, "moves": ["Al goes 2.9 Å along about ⟨021⟩, from Hf's site to Al's site"], "saddle, eV": {"r²SCAN": 2.7, "PBEsol": 2.53, "RPBE": 2.44}}, {"hop": 5, "from form": 9, "to form": 2, "moves": ["Al goes 2.93 Å along about ⟨201⟩, from Hf's site to Al's site"], "saddle, eV": {"r²SCAN": 2.9, "PBEsol": 2.69, "RPBE": 2.58}}, {"hop": 6, "from form": 7, "to form": 7, "moves": ["Al goes 2.67 Å along about ⟨1-10⟩, from Al's site to Al's site"], "saddle, eV": {"r²SCAN": 2.87, "PBEsol": 2.65, "RPBE": 2.6}}, {"hop": 7, "from form": 2, "to form": 9, "moves": ["Al goes 2.9 Å along about ⟨20-1⟩, from Al's site to Al's site", "Al goes 2.54 Å along about ⟨1-10⟩, from Al's site to Hf's site"], "saddle, eV": {"r²SCAN": 3.0, "PBEsol": 2.82, "RPBE": 2.68}}, {"hop": 8, "from form": 5, "to form": 8, "moves": ["Al goes 2.71 Å along about ⟨1-10⟩, from Al's site to Al's site"], "saddle, eV": {"r²SCAN": 2.94, "PBEsol": 2.74, "RPBE": 2.69}}, {"hop": 9, "from form": 4, "to form": 2, "moves": ["Al goes 2.79 Å along about ⟨1-10⟩, from Hf's site to Al's site", "Hf goes 2.52 Å along about ⟨110⟩, from Al's site to Hf's site"], "saddle, eV": {"r²SCAN": 3.12, "PBEsol": 2.92, "RPBE": 2.8}, "r²SCAN Vineyard prefactor from form 1, THz": 200.0}, {"hop": 10, "from form": 7, "to form": 7, "moves": ["Al goes 2.81 Å along about ⟨110⟩, from Al's site to Al's site"], "saddle, eV": {"r²SCAN": 3.3, "PBEsol": 3.08, "RPBE": 3.0}}, {"hop": 11, "from form": 10, "to form": 14, "moves": ["Al goes 2.78 Å along about ⟨110⟩, from Hf's site to Al's site", "Al goes 2.19 Å along about ⟨110⟩, from Al's site to Hf's site"], "saddle, eV": {"r²SCAN": 3.46, "PBEsol": 3.18, "RPBE": 3.06}}, {"hop": 12, "from form": 15, "to form": 10, "moves": ["Al goes 2.8 Å along about ⟨110⟩, from Al's site to Hf's site", "Al goes 2.3 Å along about ⟨1-10⟩, from Hf's site to Al's site"], "saddle, eV": {"r²SCAN": 3.8, "PBEsol": 3.5, "RPBE": 3.39}}, {"hop": 13, "from form": 14, "to form": 8, "moves": ["Hf goes 2.61 Å along about ⟨02-1⟩, from Al's site to Hf's site"], "saddle, eV": {"r²SCAN": 3.84, "PBEsol": 3.66, "RPBE": 3.53}}, {"hop": 14, "from form": 4, "to form": 16, "moves": ["Al goes 3.2 Å along about ⟨201⟩, from Al's site to Hf's site"], "saddle, eV": {"r²SCAN": 4.05, "PBEsol": 3.79, "RPBE": 3.66}}, {"hop": 15, "from form": 7, "to form": 15, "moves": ["Hf goes 2.68 Å along about ⟨021⟩, from Hf's site to Al's site"], "saddle, eV": {"r²SCAN": 4.09, "PBEsol": 3.87, "RPBE": 3.73}}, {"hop": 16, "from form": 12, "to form": 17, "moves": ["Al goes 2.69 Å along about ⟨1-10⟩, from Al's site to Hf's site", "Al goes 2.63 Å along about ⟨110⟩, from Hf's site to Al's site"], "saddle, eV": {"r²SCAN": 4.12, "PBEsol": 3.81, "RPBE": 3.66}}, {"hop": 17, "from form": 18, "to form": 19, "moves": ["Hf goes 1.36 Å, from Al's site to off the sites"], "saddle, eV": {"r²SCAN": 4.17, "PBEsol": 3.95, "RPBE": 3.8}}, {"hop": 18, "from form": 18, "to form": 12, "moves": ["Al goes 2.91 Å along about ⟨20-1⟩, from Hf's site to Al's site"], "saddle, eV": {"r²SCAN": 4.24, "PBEsol": 3.98, "RPBE": 3.8}}, {"hop": 19, "from form": 13, "to form": 8, "moves": ["Hf goes 2.78 Å along about ⟨20-1⟩, from Al's site to Hf's site"], "saddle, eV": {"r²SCAN": 4.5, "PBEsol": 4.25, "RPBE": 4.09}}, {"hop": 20, "from form": 11, "to form": 5, "moves": ["Hf goes 3.02 Å, from Al's site to Hf's site"], "saddle, eV": {"r²SCAN": 4.51, "PBEsol": 4.27, "RPBE": 4.11}}, {"hop": 21, "from form": 17, "to form": 9, "moves": ["Hf goes 2.84 Å, from Al's site to Hf's site"], "saddle, eV": {"r²SCAN": 4.76, "PBEsol": 4.49, "RPBE": 4.31}, "r²SCAN Vineyard prefactor from form 1, THz": 2200.0}, {"hop": 22, "from form": 18, "to form": 13, "moves": ["Al goes 3.37 Å along about ⟨021⟩, from Hf's site to Al's site"], "saddle, eV": {"r²SCAN": 4.78, "PBEsol": 4.51, "RPBE": 4.3}, "r²SCAN Vineyard prefactor from form 1, THz": 1900.0}, {"hop": 23, "from form": 19, "to form": 11, "moves": ["Al goes 3.1 Å along about ⟨201⟩, from Hf's site to Al's site"], "saddle, eV": {"r²SCAN": 4.82, "PBEsol": 4.56, "RPBE": 4.37}, "r²SCAN Vineyard prefactor from form 1, THz": 2400.0}], "directions": {"in the basal plane": {"the hops in one period of r²SCAN's route, each in some orientation and sense": [9, 5, 7, 9, 1, 9, 5, 7, 9, 1], "limiting hop": {"r²SCAN": 9, "PBEsol": 9, "RPBE": 9}, "migration barrier, eV": {"r²SCAN": 3.12, "PBEsol": 2.92, "RPBE": 2.8, "spread": "0.32 eV, or 11% of their mean size"}, "form 1 isn't on this route, whose barrier from its own lowest form is, in eV": {"r²SCAN": 2.8, "PBEsol": 2.61, "RPBE": 2.49}, "activation energy, with its formation, eV": {"r²SCAN": 7.31, "PBEsol": 6.5, "RPBE": 6.25, "spread": "1.06 eV, or 16% of their mean size"}, "r²SCAN migration volume": -1.3, "rates": {"r²SCAN unstable mode, i THz": 2.1, "r²SCAN Vineyard prefactor from form 1, in the fixed cell, THz": 200.0, "prefactor with thermal expansion, as used, THz": 140.0, "log10 of the passages over one such saddle each way, per second, over the number of defects in the lowest form": {"100 °C": {"r²SCAN": -28.0, "PBEsol": -25.3, "RPBE": -23.6, "spread": 4.4}, "300 °C": {"r²SCAN": -13.3, "PBEsol": -11.5, "RPBE": -10.5, "spread": 2.8}, "400 °C": {"r²SCAN": -9.2, "PBEsol": -7.7, "RPBE": -6.8, "spread": 2.4}}}, "log10 of the defect's own diffusion coefficient at 300 °C, in cm²/s": {"r²SCAN": -28.7, "PBEsol": -26.9, "RPBE": -25.9}, "limiting saddle, in r²SCAN": {"moving atoms": [{"element": "Al", "off the straight line": 0.27, "neighbours": {"Al": "1 at 2.69, 1 at 2.78, 2 at 2.85, 1 at 2.92, 2 at 3.02, 1 at 3.05, 1 at 3.09, 1 at 3.16, 1 at 3.21", "Hf": "1 at 2.93"}, "Bader charge": 0.14, "Bader volume": 17.4}, {"element": "Hf", "off the straight line": 0.1, "neighbours": {"Al": "1 at 2.76, 2 at 2.77, 1 at 2.79, 2 at 2.92, 1 at 2.97", "Hf": "1 at 3.12"}, "Bader charge": 0.64, "Bader volume": 20.6}], "structure": {"elements, in order": "Al82Hf25", "positions": [[-5.7626, 9.5464, -4.4589], [-1.9172, 7.7804, -6.8031], [-3.9334, -1.9687, -6.8457], [-0.0955, 7.9428, -4.4449], [1.9512, 7.8353, -6.6225], [0.0132, -1.966, -6.6526], [-7.8493, 7.8461, -4.4504], [-5.8936, 7.7953, -6.702], [-7.8738, -1.9603, -6.6438], [-5.8946, 9.8087, -0.0148], [-3.941, 9.8563, -2.0741], [-5.9011, 0.0636, -2.2053], [-3.9152, -0.1372, -4.4476], [-1.9793, 0.0109, -6.6323], [-3.9152, 1.9708, -6.6231], [-1.9585, 9.8047, 0.0407], [0.0117, 9.7972, -2.2058], [-1.9755, 0.0207, -2.2199], [-0.1407, -0.1357, -4.422], [1.9606, 0.0034, -6.6178], [-0.0002, 1.9498, -6.6184], [-9.8061, 9.8013, -0.0131], [-7.8646, 9.7999, -2.2139], [-9.8062, 0.009, -2.2148], [-7.7414, -0.0793, -4.4091], [-5.8983, 0.0583, -6.6402], [-7.8493, 1.9677, -6.618], [-1.9474, 5.8715, -8.8749], [0.0054, 5.8626, -11.0654], [-1.9146, -3.9309, -11.0618], [-5.8828, 1.9707, -0.0113], [-3.9154, 1.9765, -2.2239], [-5.8779, 3.9387, -2.2247], [-3.9176, 3.9429, -4.43], [-1.9439, 3.9132, -6.6555], [-3.9065, 5.8617, -6.6589], [1.9601, 5.8703, -8.8545], [3.9158, 5.866, -11.0585], [1.9597, -3.9169, -11.0749], [-1.9687, 1.964, -0.0102], [0.0014, 1.9568, -2.2154], [-1.9596, 3.9254, -2.2071], [-0.0046, 3.9089, -4.4179], [1.9607, 3.9092, -6.6237], [0.0218, 5.844, -6.6571], [-5.8857, 5.8849, -8.8544], [-3.9175, 5.8323, -11.0623], [-5.9267, -3.9257, -11.0483], [-9.8035, 1.952, 0.0413], [-7.8484, 1.9756, -2.216], [-9.8028, 3.9154, -2.2151], [-7.8288, 3.9444, -4.4219], [-5.8921, 3.9249, -6.6375], [-7.8635, 5.8677, -6.6322], [-1.985, -1.9884, -8.9109], [0.0077, -1.9475, -11.0639], [-1.9492, 0.0033, -11.0588], [-5.8898, 5.8753, -0.0021], [-3.9026, 5.9003, -2.2463], [-5.8818, 7.7947, -2.2033], [1.9594, -1.9511, -8.8442], [3.9148, -1.953, -11.0576], [1.9606, -0.0045, -11.0666], [-1.9521, 5.8715, 0.0151], [0.0199, 5.852, -2.2016], [-1.8951, 7.775, -2.0997], [-5.8591, -1.9922, -8.842], [-3.9261, -1.9273, -11.047], [-5.8968, -0.003, -11.0529], [-9.8057, 5.8838, 0.0106], [-7.8582, 5.8799, -2.2298], [-9.8134, 7.8349, -2.2284], [-1.957, 1.9602, -8.8357], [0.0003, 1.9551, -11.0702], [-1.9478, 3.9058, -11.0661], [1.9634, 1.9431, -8.8564], [3.9211, 1.9576, -11.0627], [1.9589, 3.9104, -11.0694], [-5.8947, 1.9683, -8.8383], [-3.9241, 1.9637, -11.0676], [-5.8979, 3.9155, -11.0588], [-3.9169, -3.9977, -8.9462], [0.0255, -3.9239, -8.8622], [3.9025, -3.9186, -8.8418], [-3.9327, 0.0202, -8.8384], [-2.9093, -2.8785, -4.4545], [-0.0076, -0.0051, -8.8338], [1.9591, -1.9572, -4.4187], [3.9268, -0.0029, -8.8353], [-7.8477, 0.0076, 0.0139], [-5.861, 1.9672, -4.4194], [-3.9221, 3.9101, -8.8624], [-3.9318, -0.0012, -0.012], [-1.9765, 1.964, -4.4204], [0.0196, 3.8968, -8.8635], [-0.0011, 0.0042, 0.0124], [1.9558, 1.9153, -4.4136], [3.9066, 3.9112, -8.8499], [-7.8582, 3.9159, 0.0253], [-5.8019, 5.9829, -4.4586], [-3.9222, 3.9335, 0.0014], [-1.9633, 5.9119, -4.457], [0.0163, 3.9044, 0.0425], [1.9241, 5.8927, -4.4219], [-7.8381, 7.8453, -0.0167], [-3.9315, 7.8386, -0.0105], [0.0011, 7.8401, 0.0051]]}}}, "along c": {"the hops in one period of r²SCAN's route, each in some orientation and sense": [22, 19, 4, 2, 8, 19, 22, 18, 16, 21, 5, 7, 21, 16, 18], "limiting hop": {"r²SCAN": 22, "PBEsol": 22, "RPBE": 21}, "migration barrier, eV": {"r²SCAN": 4.78, "PBEsol": 4.51, "RPBE": 4.31, "spread": "0.47 eV, or 10% of their mean size"}, "form 1 isn't on this route, whose barrier from its own lowest form is, in eV": {"r²SCAN": 4.46, "PBEsol": 4.2, "RPBE": 4.0}, "activation energy, with its formation, eV": {"r²SCAN": 8.97, "PBEsol": 8.09, "RPBE": 7.76, "spread": "1.21 eV, or 15% of their mean size"}, "r²SCAN migration volume": 6.9, "rates": {"r²SCAN unstable mode, i THz": 3.2, "r²SCAN Vineyard prefactor from form 1, in the fixed cell, THz": 1900.0, "doubt": "This prefactor is over a hundred times our hops' median. Higher saddles tend to have larger ones, as they soften more of the vibrations. We haven't tested whether the harmonic approximation holds there, so these rates may be far off.", "prefactor with thermal expansion, as used, THz": 13000.0, "prefactor in a method with another limiting hop or lowest form, from r²SCAN's vibrations of those, with thermal expansion, as used, THz": {"RPBE": 4900.0}, "log10 of the passages over one such saddle each way, per second, over the number of defects in the lowest form": {"100 °C": {"r²SCAN": -48.4, "PBEsol": -44.8, "RPBE": -42.5, "spread": 5.9}, "300 °C": {"r²SCAN": -25.9, "PBEsol": -23.5, "RPBE": -22.2, "spread": 3.7}, "400 °C": {"r²SCAN": -19.7, "PBEsol": -17.6, "RPBE": -16.5, "spread": 3.2}}}, "log10 of the defect's own diffusion coefficient at 300 °C, in cm²/s": {"r²SCAN": -40.7, "PBEsol": -38.4, "RPBE": -36.7}, "doubts": ["Some of these results are doubtful; see the notes after them."], "limiting saddle, in r²SCAN": {"moving atoms": [{"element": "Al", "off the straight line": 0.28, "neighbours": {"Al": "1 at 2.46, 1 at 2.56, 1 at 2.75", "Hf": "1 at 2.71, 1 at 2.99"}}], "structure": {"elements, in order": "Al82Hf25", "positions": [[-3.8602, 8.023, -4.0926], [0.1454, 7.7932, -8.897], [-1.5178, -2.9449, -5.3001], [0.121, 7.7332, -3.827], [1.968, 7.8096, -6.6465], [0.1853, -1.8553, -6.8651], [-7.8973, 7.8431, -4.4419], [-6.119, 7.8129, -6.7044], [-7.9254, -1.9141, -6.6911], [-5.8937, 9.8119, -0.004], [-3.9864, 9.8772, -2.1435], [-5.8844, 0.0281, -2.2213], [-3.75, -0.2239, -4.5412], [-1.9859, -0.046, -6.6561], [-3.9229, 1.973, -6.645], [-1.9633, 9.8224, -0.0258], [0.0351, 9.8808, -2.1829], [-1.9888, 0.0435, -2.2258], [-0.1591, -0.0798, -4.4547], [1.9786, 0.0956, -6.6577], [-0.0369, 1.9619, -6.6233], [-9.7995, 9.8166, -0.0132], [-7.8529, 9.8406, -2.2197], [-9.8059, 0.0364, -2.2232], [-7.8656, 0.0044, -4.4531], [-5.8104, -0.0738, -6.6347], [-7.7935, 1.9602, -6.6293], [-1.9136, 5.9173, -8.9392], [0.0266, 5.8101, -11.0707], [-1.9292, -3.9268, -11.0477], [-5.8724, 1.9608, 0.0122], [-3.936, 1.9731, -2.2204], [-5.8762, 3.9243, -2.2282], [-3.9228, 3.9686, -4.4751], [-1.9864, 3.984, -6.6611], [-3.8872, 6.0222, -6.7343], [1.9586, 5.8184, -8.8471], [3.9104, 5.8585, -11.0601], [1.9834, -3.9265, -11.0925], [-1.9726, 1.9722, -0.0517], [-0.0067, 1.9703, -2.2288], [-1.9881, 3.9307, -2.2226], [-0.0299, 3.9328, -4.4598], [1.9511, 3.8924, -6.6553], [-0.0206, 5.8832, -6.6586], [-5.928, 5.9038, -8.8559], [-3.9419, 5.8292, -11.0856], [-5.9386, -3.9213, -11.0577], [-9.8125, 1.9619, 0.0197], [-7.8328, 1.9592, -2.2227], [-9.7803, 3.8964, -2.209], [-7.8038, 3.9198, -4.4367], [-5.8541, 3.9646, -6.6549], [-7.8779, 5.8245, -6.6738], [-1.9096, -2.0396, -8.8276], [-0.0033, -1.891, -11.0565], [-1.9728, 0.0101, -11.0355], [-5.8931, 5.8909, 0.0126], [-3.9424, 5.8761, -2.2073], [-5.9225, 7.856, -2.1987], [1.949, -1.9052, -8.9879], [3.9263, -1.9366, -11.065], [1.9774, 0.0353, -11.0797], [-1.9643, 5.8744, 0.0162], [0.0188, 5.7624, -2.149], [-1.9894, 7.8087, -2.1283], [-5.8639, -2.0286, -8.7455], [-3.9325, -1.9247, -11.0573], [-5.8875, -0.0021, -11.0498], [-9.7968, 5.8756, 0.0588], [-7.8248, 5.8569, -2.2196], [-9.6879, 7.8232, -2.1461], [-1.9887, 1.9797, -8.8003], [-0.008, 1.9759, -11.079], [-1.9729, 3.9062, -11.0601], [1.9728, 1.9682, -8.8624], [3.9418, 1.961, -11.0829], [1.9749, 3.8957, -11.0711], [-5.857, 1.9542, -8.8193], [-3.9305, 1.9702, -11.0565], [-5.8942, 3.9085, -11.0702], [-3.912, -3.9943, -9.027], [3.8304, -3.927, -8.8852], [-5.9306, -1.9695, -4.437], [-3.9119, -0.0228, -8.8355], [-3.8065, -2.4032, -6.6516], [-0.0005, 0.0701, -8.878], [1.8765, -1.9695, -4.4732], [3.9415, 0.0207, -8.8703], [-7.841, 0.0301, 0.0484], [-5.8364, 1.9296, -4.4278], [-3.9352, 3.9587, -8.8664], [-3.9307, 0.0083, 0.0129], [-1.9953, 1.9893, -4.4297], [-0.0044, 3.8947, -8.8635], [-0.0033, 0.0127, 0.0042], [1.9424, 1.9633, -4.4254], [3.9355, 3.8834, -8.8627], [-7.8332, 3.9011, 0.0447], [-5.837, 5.9741, -4.4727], [-3.9456, 3.9286, 0.0162], [-1.9732, 5.9833, -4.4619], [0.0085, 3.9129, 0.0283], [1.9665, 5.8435, -4.4398], [-7.8474, 7.844, 0.0059], [-3.9211, 7.8509, -0.0065], [-0.0035, 7.8501, -0.0402]]}}, "notes_on_the_results": {"doubts": ["Hop 21's Vineyard prefactor from form 1 is 2200 THz, about a hundredfold or more from our hops' median. With thermal expansion, as used, that hop's prefactor from that form is 4900 THz. We haven't tested whether the harmonic approximation holds there, so the rates or diffusion that rest on it, in r²SCAN, PBEsol and RPBE, may be far off."]}}}, "for reference, copper's vacancy, calculated alike": {"migration barrier, eV": {"r²SCAN": 0.81, "PBEsol": 0.82, "RPBE": 0.69}, "activation energy, with its formation, eV": {"r²SCAN": 1.96, "PBEsol": 2.07, "RPBE": 1.68}}, "run_times": ["r²SCAN relaxation of the crystal, and its stresses in each functional, in our DFT code (4 atoms): 100 s on 16 vCPUs (AMD EPYC).", "r²SCAN relaxation in our DFT code, 15 runs (107 to 108 atoms): 12 to 85 s each on 16 vCPUs (AMD EPYC).", "r²SCAN single point, with a search for lower electronic states, in our DFT code (108 atoms): 334 s on 16 vCPUs (AMD EPYC).", "PBEsol single point, with a search for lower electronic states, in our DFT code (108 atoms): 207 s on 16 vCPUs (AMD EPYC).", "RPBE single point, with a search for lower electronic states, in our DFT code (108 atoms): 196 s on 16 vCPUs (AMD EPYC).", "r²SCAN vibrations in our DFT code, 7 runs (107 to 108 atoms): 12 to 539 s each on one H200.", "search for forms and paths on a learned potential (107 atoms): 1,660 s on 16 vCPUs (Intel Xeon).", "r²SCAN single points on proposed structures in our DFT code, 10 runs (107 atoms): 92 to 190 s each on 16 vCPUs (AMD EPYC).", "r²SCAN climbing-image elastic band in our DFT code, 19 runs (107 atoms): 17 to 31 s each on one H200.", "r²SCAN relaxation in our DFT code, 4 runs (107 atoms): 8 to 13 s each on one H200.", "r²SCAN single point, with a search for lower electronic states, in our DFT code, 36 runs (107 atoms): 16 to 30 s each on one H200.", "PBEsol single point, with a search for lower electronic states, in our DFT code, 36 runs (107 atoms): 12 to 24 s each on one H200.", "RPBE single point, with a search for lower electronic states, in our DFT code, 36 runs (107 atoms): 12 to 23 s each on one H200.", "search for forms and paths on a learned potential (107 atoms): 1,412 s on 32 vCPUs (AMD EPYC).", "r²SCAN single points on proposed structures in our DFT code, 2 runs (107 atoms): 13 to 18 s each on one H100.", "r²SCAN relaxation in our DFT code, 3 runs (107 atoms): 10 to 17 s each on one H100.", "r²SCAN climbing-image elastic band in our DFT code, 5 runs (107 atoms): 21 to 29 s each on one H100.", "r²SCAN single point, with a search for lower electronic states, in our DFT code, 6 runs (107 atoms): 19 to 23 s each on one H100.", "PBEsol single point, with a search for lower electronic states, in our DFT code, 6 runs (107 atoms): 14 to 26 s each on one H100.", "RPBE single point, with a search for lower electronic states, in our DFT code, 6 runs (107 atoms): 14 to 26 s each on one H100.", "r²SCAN vibrations, for some of the atoms, in our DFT code, 7 runs (107 atoms): 77 to 98 s each on one H100."]}